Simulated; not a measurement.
{"title": "Electromigration barriers: the divacancy in Ru", "crystal": {"formula": "Ru", "structure": "hcp", "space group": "P6_3/mmc (194)", "r²SCAN conventional cell's edges in Å, and its angles": [2.704, 2.704, 4.262, 90.0, 90.0, 120.0]}, "method": "Plane-wave PAW DFT in our DFT code, in a periodic cell of 96 sites, at the perfect crystal's lattice at 0 K, with no spin–orbit coupling or zero-point energy. The learned potential PET-MAD proposed the starting structures, and gives none of the values. Structures and vibrations are r²SCAN's, without spin, with 0.25 eV of Gaussian smearing and k-points about 0.25 Å⁻¹ apart. Energies are single points on an interpolated mesh that is three times as fine, extrapolated from 0.15 eV of smearing to none, each with a search for lower electronic and magnetic states at 0.34 Å⁻¹. PBEsol and RPBE take those structures, scaled to their own volumes of the crystal. The smooth cutoff's middle is 450 eV in r²SCAN and 360 eV in the others. Each energy is corrected to zero pressure, by r²SCAN's stress and bulk modulus. The vibrations of form 2, form 3, form 4 and form 5 were run separately, in 36 minutes on an H100, and aren't among its listed runs.", "lab_check": "This method missed its lab check. The main method differed from the measured values of 12 energies of vacancies' formation and migration by 12% on average; 5 elements' activation energies of self-diffusion by 3% on average; 5 elements' diffusion coefficients at high temperatures by a factor of 6.9 on average (all too low); 7 tracers' activation energies in compounds by 27% on average (5 too high); and 4 tracers' diffusion coefficients in compounds by a factor of 110 on average (all too low). Those are in Al, Co, Cu, Mo, MoSi2, Ni2Si, Ni3Al, NiAl, TiAl and W, and we found no firm value for Ru, Rh or Ir. Only the compounds' tracers were outside our limits. Compounds were taken as exactly stoichiometric, though a slight excess of one element can move their energies by more than these misses.", "our_tests": "In r²SCAN, in five or six crystals of high symmetry, cells of over twice the size moved 24 single defects' formation energies by 2% on average (0.13 eV at most), and 10 vacancies' barriers by 2% (0.08 eV). One of those cells' 9 searches for an interstitial missed its lowest form, by 0.2 eV. Denser k-points moved such energies by under 1% on average, and prefactors by up to threefold. A second search, on another potential, repeated 20 of 20 defects' barriers, and VASP's single points differed on 13 by under 1% on average (0.04 eV at most). A search can still miss a lower form or route. ", "about": "As this defect travels it carries 2 Ru atoms the other way. A migration barrier is the highest saddle of the lowest route found on which the defect advances without end, over the lowest form that has the same atoms, which needn't lie on that route. How much it carries depends on its number too, so the activation energy adds its formation energy, with atoms taken from or given to the bulk. Rates are from classical harmonic transition-state theory, with the forms in equilibrium with each other, and are poor for barriers under about 0.15 eV. All methods use r²SCAN's vibrations of all the free atoms, in which any mode under 1.0 THz counts as that, but for a saddle's unstable one. Diffusion is that of a walk on the listed hops. A hop with no prefactor of its own takes that of r²SCAN's limiting one, and a form with no vibrations of its own takes the entropy of r²SCAN's lowest. The walk's count of parallel paths can be threefold off. The temperatures stand for a working chip, an accelerated test and the hottest step in making its wiring, at zero pressure. The current's force isn't calculated here. Lengths are in Å, volumes in Å³, charges in e and moments in μB. Directions have three indices. Bader charges are rough, and are left out where the program found their basins unstable.", "search": {"about": "The potential tried hops of near atoms into an empty site, and of two in a chain where one alone fell back. The defect had to stay within about 5 Å across, with at most three further misplaced atoms or empty sites. It sought no saddle over 7 eV. r²SCAN screened the likely hops by single points, and refined the lowest routes by climbing-image elastic bands.", "on the potential": {"forms": 7, "elastic bands": 52}, "in r²SCAN": {"single points": 14, "relaxations": 5, "elastic bands": 1}}, "formation energy of its lowest form, eV": {"r²SCAN": 5.46, "PBEsol": 5.91, "RPBE": 5.11, "spread": "0.80 eV, or 15% of their mean size"}, "binding energy of form 1 against its parts far apart (2 × Ru vacancy), in eV, positive if bound": {"r²SCAN": 0.3, "PBEsol": 0.28, "RPBE": 0.27}, "supercell": [[5.4085, -9.3677, 0.0], [-10.8169, 0.0, 0.0], [0.0, 0.0, -12.7859]], "perfect crystal, in r²SCAN": {"Ru": {"mean Bader volume": 13.5}}, "forms, with energies over each method's lowest": [{"form": 1, "energy, eV": {"r²SCAN": 0.0, "PBEsol": 0.03, "RPBE": 0.03}, "in r²SCAN": {"parts": [{"part": "Ru vacancy", "neighbours": {"Ru": "3 at 2.57, 3 at 2.60, 6 at 2.69"}, "neighbours in the perfect cell": {"Ru": "6 at 2.64, 6 at 2.70"}}, {"part": "Ru vacancy", "neighbours": {"Ru": "3 at 2.57, 3 at 2.60, 6 at 2.69"}, "neighbours in the perfect cell": {"Ru": "6 at 2.64, 6 at 2.70"}}], "the parts' distances from each other": [4.26], "structure": {"elements, in order": "Ru94", "positions": [[-2.8069, -6.1858, -5.3277], [-2.7379, -6.2256, -1.0828], [-4.0564, -5.4644, -11.7203], [-2.7379, -6.2257, -9.572], [-5.4, -3.1323, -7.4447], [-4.0564, -4.0217, -5.3275], [-5.3999, -3.1323, -3.2103], [-4.0564, -3.942, -1.0828], [-5.3952, -3.1273, -11.7204], [-4.0564, -3.942, -9.572], [-6.7613, -0.781, -7.4586], [-5.4086, -1.5479, -5.3275], [-6.7612, -0.781, -3.1963], [-5.4101, -1.5594, -1.0691], [-6.7605, -0.7805, -11.7204], [-5.4101, -1.5594, -9.5858], [-2.7085, -7.7941, -7.4447], [-1.3406, -8.5939, -5.3274], [-2.7084, -7.794, -3.2103], [-1.3514, -8.5893, -1.0691], [-2.7017, -7.7925, -11.7204], [-1.3513, -8.5893, -9.5858], [-1.3649, -5.467, -7.4447], [0.0116, -6.2517, -5.3274], [-1.3649, -5.4669, -3.2103], [0.0023, -6.2446, -1.0691], [-1.3629, -5.4736, -11.7204], [0.0023, -6.2447, -9.5859], [-2.7128, -3.1323, -7.4446], [-1.3546, -3.9046, -5.3275], [-2.7128, -3.1323, -3.2103], [-1.3613, -3.9084, -1.0755], [-2.7176, -3.1272, -11.7204], [-1.3613, -3.9084, -9.5793], [-4.0564, -0.7747, -7.4603], [-2.7041, -1.5479, -5.3274], [-4.0564, -0.7746, -3.1946], [-2.7027, -1.5594, -1.0691], [-4.0564, -0.7843, -11.7204], [-2.7027, -1.5594, -9.5858], [0.0051, -7.8094, -7.4603], [1.3521, -8.587, -5.3275], [0.0051, -7.8094, -3.1946], [1.3521, -8.587, -1.0601], [-0.0032, -7.8046, -11.7204], [1.3521, -8.5871, -9.5948], [1.352, -5.4637, -7.4586], [2.6925, -6.2517, -5.3275], [1.3521, -5.4637, -3.1963], [2.7018, -6.2447, -1.0691], [1.352, -5.4646, -11.7204], [2.7018, -6.2447, -9.5858], [-0.0032, -3.1244, -7.4575], [1.3521, -3.9008, -5.3275], [-0.0032, -3.1244, -3.1974], [1.3521, -3.9032, -1.0613], [-0.0056, -3.1257, -11.7204], [1.3521, -3.9032, -9.5937], [-1.3515, -0.781, -7.4586], [0.0021, -1.5624, -5.3275], [-1.3514, -0.7809, -3.1963], [0.0, -1.5612, -1.0613], [-1.3522, -0.7805, -11.7204], [-0.0001, -1.5612, -9.5936], [2.699, -7.8094, -7.4604], [4.0448, -8.5939, -5.3275], [2.699, -7.8094, -3.1946], [4.0555, -8.5892, -1.0691], [2.7074, -7.8046, -11.7204], [4.0555, -8.5893, -9.5858], [-6.7479, -5.467, -7.4446], [-5.3058, -6.1859, -5.3274], [-6.7479, -5.467, -3.2103], [-5.3748, -6.2256, -1.0828], [-6.7499, -5.4737, -11.7204], [-5.3749, -6.2258, -9.572], [-8.1095, -3.1244, -7.4575], [-6.7581, -3.9046, -5.3274], [-8.1095, -3.1244, -3.1974], [-6.7514, -3.9085, -1.0756], [-8.1071, -3.1258, -11.7204], [-6.7515, -3.9085, -9.5793], [-9.4648, -0.7769, -7.4575], [-8.1148, -1.5625, -5.3275], [-9.4648, -0.7769, -3.1974], [-8.1127, -1.5612, -1.0613], [-9.4648, -0.7741, -11.7204], [-8.1127, -1.5613, -9.5936], [-5.4043, -7.7941, -7.4446], [-4.0563, -8.5842, -5.3274], [-5.4043, -7.7941, -3.2103], [-4.0563, -8.5764, -1.0756], [-5.411, -7.7925, -11.7204], [-4.0564, -8.5765, -9.5793]]}}}, {"form": 2, "energy, eV": {"r²SCAN": 0.01, "PBEsol": 0.0, "RPBE": 0.0}, "in r²SCAN": {"parts": ["Ru vacancy", "Ru vacancy"], "the parts' distances from each other": [2.64], "its vibrations' entropy over form 1's, with thermal expansion, in k": -0.6, "its share of these defects at 300 °C": 0.32}}, {"form": 3, "energy, eV": {"r²SCAN": 0.08, "PBEsol": 0.06, "RPBE": 0.05}, "in r²SCAN": {"parts": ["Ru vacancy", "Ru vacancy"], "the parts' distances from each other": [2.7], "its vibrations' entropy over form 1's, with thermal expansion, in k": 0.1, "its share of these defects at 300 °C": 0.18}}, {"form": 4, "energy, eV": {"r²SCAN": 0.11, "PBEsol": 0.12, "RPBE": 0.12}, "in r²SCAN": {"parts": ["Ru vacancy", "Ru vacancy"], "the parts' distances from each other": [4.68], "its vibrations' entropy over form 1's, with thermal expansion, in k": 0.4, "its share of these defects at 300 °C": 0.13}}, {"form": 5, "energy, eV": {"r²SCAN": 0.15, "PBEsol": 0.16, "RPBE": 0.15}, "in r²SCAN": {"parts": ["Ru vacancy", "Ru vacancy"], "the parts' distances from each other": [4.65], "its vibrations' entropy over form 1's, with thermal expansion, in k": 0.4, "its share of these defects at 300 °C": 0.11}}], "hops, with energies likewise": [{"hop": 1, "from form": 2, "to form": 3, "moves": ["Ru goes 2.56 Å, from Ru's site to Ru's site"], "saddle, eV": {"r²SCAN": 1.27, "PBEsol": 1.29, "RPBE": 1.18}, "r²SCAN Vineyard prefactor from form 1, THz": 14.0}], "directions": {"in the basal plane": {"the hops in one period of r²SCAN's route, each in some orientation and sense": [1, 1, 1, 1], "limiting hop": {"r²SCAN": 1, "PBEsol": 1, "RPBE": 1}, "migration barrier, eV": {"r²SCAN": 1.27, "PBEsol": 1.29, "RPBE": 1.18, "spread": "0.12 eV, or 9% of their mean size"}, "activation energy, with its formation, eV": {"r²SCAN": 6.73, "PBEsol": 7.21, "RPBE": 6.29, "spread": "0.92 eV, or 14% of their mean size"}, "r²SCAN migration volume": 0.1, "rates": {"r²SCAN unstable mode, i THz": 2.2, "r²SCAN Vineyard prefactor from form 1, in the fixed cell, THz": 14.0, "prefactor with thermal expansion, as used, THz": 14.0, "prefactor in a method with another limiting hop or lowest form, from r²SCAN's vibrations of those, with thermal expansion, as used, THz": {"PBEsol": 26.0, "RPBE": 26.0}, "log10 of the passages over one such saddle each way, per second, over the number of defects in the lowest form": {"100 °C": {"r²SCAN": -4.0, "PBEsol": -4.1, "RPBE": -2.5, "spread": 1.6}, "300 °C": {"r²SCAN": 2.0, "PBEsol": 2.0, "RPBE": 3.1, "spread": 1.1}, "400 °C": {"r²SCAN": 3.6, "PBEsol": 3.7, "RPBE": 4.6, "spread": 1.0}}}, "log10 of the defect's own diffusion coefficient at 300 °C, in cm²/s": {"r²SCAN": -14.2, "PBEsol": -14.4, "RPBE": -13.4}, "limiting saddle, in r²SCAN": {"moving atoms": [{"element": "Ru", "off the straight line": 0.53, "neighbours": {"Ru": "1 at 2.40, 1 at 2.53, 1 at 2.64, 1 at 2.66, 1 at 2.76, 1 at 2.86"}, "Bader charge": 0.1, "Bader volume": 17.9}], "structure": {"elements, in order": "Ru94", "positions": [[-4.0189, -5.4389, -3.2739], [-2.7223, -6.2363, -1.1001], [-4.0597, -5.4571, -11.7207], [-2.7397, -6.2181, -9.5936], [-5.3387, -3.1847, -7.3986], [-3.6627, -4.9304, -6.0621], [-5.3948, -3.1195, -3.2082], [-4.0645, -3.9136, -1.1022], [-5.4021, -3.1189, -11.7107], [-4.054, -3.9272, -9.5936], [-6.7735, -0.7661, -7.4581], [-5.429, -1.5301, -5.3281], [-6.7718, -0.7804, -3.1869], [-5.4159, -1.564, -1.0698], [-6.7587, -0.7706, -11.7134], [-5.4098, -1.5625, -9.5682], [-2.7242, -7.7225, -7.415], [-1.3465, -8.6004, -5.321], [-2.7015, -7.783, -3.2077], [-1.3651, -8.5794, -1.069], [-2.7066, -7.7913, -11.7145], [-1.3642, -8.57, -9.5643], [-1.4235, -5.4485, -7.411], [-0.0079, -6.2441, -5.3286], [-1.3917, -5.4768, -3.2261], [-0.0139, -6.2334, -1.0833], [-1.3639, -5.4608, -11.7294], [-0.01, -6.2285, -9.5803], [-2.6702, -3.0921, -7.4832], [-1.3452, -3.8883, -5.3392], [-2.7443, -3.1448, -3.2381], [-1.3645, -3.9031, -1.0778], [-2.7083, -3.1228, -11.7343], [-1.3514, -3.9039, -9.5706], [-4.0567, -0.7703, -7.4552], [-2.7149, -1.552, -5.329], [-4.0667, -0.7813, -3.1997], [-2.7092, -1.5688, -1.0843], [-4.0631, -0.7797, -11.7291], [-2.7052, -1.5426, -9.6019], [-0.0054, -7.7929, -7.4541], [1.3414, -8.5836, -5.3214], [-0.0111, -7.8018, -3.2015], [1.3407, -8.5848, -1.0715], [-0.0112, -7.7975, -11.721], [1.3394, -8.5829, -9.5879], [1.3593, -5.4545, -7.4594], [2.6736, -6.2441, -5.326], [1.352, -5.4583, -3.1879], [2.698, -6.2402, -1.0648], [1.3453, -5.4594, -11.7183], [2.696, -6.2382, -9.5911], [0.0233, -3.1074, -7.4641], [1.3694, -3.8988, -5.3281], [0.002, -3.1161, -3.201], [1.3486, -3.9011, -1.0605], [-0.0054, -3.1191, -11.7227], [1.3572, -3.8957, -9.595], [-1.3455, -0.7585, -7.4652], [0.0008, -1.5479, -5.3287], [-1.3536, -0.7754, -3.1867], [-0.0061, -1.5563, -1.0638], [-1.3559, -0.7748, -11.7238], [-0.0009, -1.5506, -9.5998], [2.6901, -7.8081, -7.4654], [4.0328, -8.6172, -5.326], [2.6944, -7.8052, -3.1874], [4.0514, -8.5836, -1.0663], [2.6974, -7.8004, -11.714], [4.0534, -8.5816, -9.5955], [-6.7598, -5.4668, -7.4521], [-5.4734, -6.292, -5.2825], [-6.7769, -5.4569, -3.202], [-5.4085, -6.2385, -1.0747], [-6.7577, -5.4578, -11.7154], [-5.3801, -6.2187, -9.5769], [-8.0988, -3.1134, -7.4601], [-6.7547, -3.909, -5.329], [-8.1174, -3.1227, -3.1894], [-6.7573, -3.9, -1.0572], [-8.107, -3.1204, -11.7131], [-6.7379, -3.8943, -9.5544], [-9.4635, -0.7802, -7.4626], [-8.118, -1.561, -5.3241], [-9.4722, -0.7782, -3.1912], [-8.1171, -1.5572, -1.0581], [-9.4659, -0.7674, -11.714], [-8.1111, -1.5525, -9.5872], [-5.4196, -7.797, -7.4527], [-4.0565, -8.5791, -5.3357], [-5.4128, -7.8195, -3.2026], [-4.0577, -8.5772, -1.0568], [-5.4086, -7.7942, -11.7172], [-4.0498, -8.5646, -9.5599]]}}}, "along c": {"the hops in one period of r²SCAN's route, each in some orientation and sense": [1, 1, 1, 1], "limiting hop": {"r²SCAN": 1, "PBEsol": 1, "RPBE": 1}, "energies and rates": "the same as in the basal plane", "log10 of the defect's own diffusion coefficient at 300 °C, in cm²/s": {"r²SCAN": -13.5, "PBEsol": -13.7, "RPBE": -12.7}}}, "for reference, copper's vacancy, calculated alike": {"migration barrier, eV": {"r²SCAN": 0.81, "PBEsol": 0.82, "RPBE": 0.69}, "activation energy, with its formation, eV": {"r²SCAN": 1.96, "PBEsol": 2.07, "RPBE": 1.68}}, "run_times": ["r²SCAN relaxation of the crystal, and its stresses in each functional, in our DFT code (2 atoms): 28 s on 16 vCPUs (AMD EPYC).", "r²SCAN relaxation in our DFT code (96 atoms): 9 s on one H200.", "r²SCAN single point, with a search for lower electronic states, in our DFT code, 7 runs (94 to 96 atoms): 24 to 44 s each on one H200.", "PBEsol single point, with a search for lower electronic states, in our DFT code, 7 runs (94 to 96 atoms): 16 to 28 s each on one H200.", "RPBE single point, with a search for lower electronic states, in our DFT code, 7 runs (94 to 96 atoms): 16 to 23 s each on one H200.", "r²SCAN vibrations in our DFT code, 4 runs (94 to 96 atoms): 17 to 1,328 s each on one H200.", "search for forms and paths on a learned potential (94 atoms): 644 s on 16 vCPUs (AMD EPYC).", "r²SCAN single points on proposed structures in our DFT code, 3 runs (94 atoms): 116 to 272 s each on 16 vCPUs (AMD EPYC).", "r²SCAN relaxation in our DFT code, 5 runs (94 atoms): 61 to 98 s each on 16 vCPUs (AMD EPYC).", "r²SCAN climbing-image elastic band in our DFT code (94 atoms): 35 s on one H200."]}